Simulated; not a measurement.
{"solid": "VB2", "about": "A crystal that was calculated as a possible film or rival in conductors' atomic layer deposition. It may be unstable, or no solid at these temperatures. It was relaxed from a database's structure, with no shaking. No other forms were searched, so this needn't be the lowest or the usual one.", "method": "Plane-wave PAW DFT, with no Hubbard U or spin–orbit coupling. rev-vdW-DF2 made the structures, and the other functionals are single points on those. Each energy had a search for lower electronic states, and is extrapolated to no smearing. optB88-vdW is close kin to rev-vdW-DF2, so their agreement shows little, and RPBE has no dispersion, which leaves layered and molecular crystals strained or unbound. Every functional's thermal terms come from rev-vdW-DF2's harmonic phonons (by phonopy), at a fixed volume, with no electronic, magnetic or configurational entropy. Melting, sublimation and other changes of phase are ignored.", "lab_check": "This sort of solid hasn't been checked against measurements here.", "formation_in_eV_an_atom": {"from": "solid V and α-boron", "static_energy": {"rev-vdW-DF2": -0.749, "r²SCAN+rVV10": -0.788, "optB88-vdW": -0.709, "RPBE": -0.726}, "agreement_on_that": "The methods agree on the sign, and range over 0.08 eV an atom, or 11% of their mean.", "enthalpy_at_298_K": {"rev-vdW-DF2": -0.752, "r²SCAN+rVV10": -0.79, "optB88-vdW": -0.712, "RPBE": -0.728}, "free_energy_at_200_°C": {"rev-vdW-DF2": -0.735, "r²SCAN+rVV10": -0.773, "optB88-vdW": -0.695, "RPBE": -0.711}, "free_energy_at_300_°C": {"rev-vdW-DF2": -0.731, "r²SCAN+rVV10": -0.769, "optB88-vdW": -0.691, "RPBE": -0.708}, "free_energy_at_400_°C": {"rev-vdW-DF2": -0.728, "r²SCAN+rVV10": -0.766, "optB88-vdW": -0.687, "RPBE": -0.704}}, "in_rev-vdW-DF2": {"space_group": "P6/mmm (191)", "volume_in_Å³_an_atom": 7.79, "shortest_distances_in_Å": {"B–B": 1.726, "B–V": 2.293, "V–V": 2.989}, "structure": {"cell": {"a_Å": 2.989, "b_Å": 2.989, "c_Å": 3.02, "alpha": 90.0, "beta": 90.0, "gamma": 120.0}, "fractional_positions": "V 0.0000 0.0000 0.0000; B 0.3333 0.6667 0.5000; B 0.6667 0.3333 0.5000"}, "phonons": {"atoms_in_the_supercell": 60, "highest_in_cm⁻¹_with_no_LO–TO_splitting": 942, "zero_point_energy_in_eV_an_atom": 0.099, "entropy_at_298_K_in_J/K_a_mole_of_formula_units": 31.8}}, "run_times": ["rev-vdW-DF2 relaxation of a crystal (3 atoms): 16 s on 16 vCPUs (Intel Xeon).", "rev-vdW-DF2 single point, with a search for lower electronic states (3 atoms): 7 s on 16 vCPUs (AMD EPYC).", "r²SCAN+rVV10 single point, with a search for lower electronic states (3 atoms): 11 s on 16 vCPUs (Intel Xeon).", "optB88-vdW single point, with a search for lower electronic states (3 atoms): 11 s on 16 vCPUs (AMD EPYC).", "RPBE single point, with a search for lower electronic states (3 atoms): 4 s on 16 vCPUs (AMD EPYC).", "rev-vdW-DF2 forces for phonopy's finite displacements, in the DFT code (60 atoms): 118 s on 16 vCPUs (Intel Xeon)."]}